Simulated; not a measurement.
{"material": "amorphous Ge₃₂Se₆₈", "family": "chalcogenide glasses", "design": {"Ge": 32, "As": 0, "Sb": 0, "Si": 0, "Ga": 0, "chalcogens": {"Se": 100}}, "nominal_atomic_percent": {"Ge": 32, "Se": 68.0}, "method": "One small cell of this glass, which a learned potential quenched from the melt. r²SCAN-D3 in the DFT code relaxed the atoms without spin, in a cell whose volume the potential had set, and HSE06 was run on the result. A gap lies between a cell's highest filled and lowest empty levels at Γ. The gap without tail states leaves about four orbitals per hundred atoms out of each band. The formation energy is from the elements' crystals, with no correction. The quench is many orders of magnitude faster than any real melt's, and the glass has no hydrogen or pores, so a deposited film may be denser or lighter. This composition may crystallise or unmix when it is really melted. In tests r²SCAN-D3 lowered the potential's resting cells by 20 to 75 meV/atom, so the potential's structures are approximate.", "check_against_measurements": "None of these values has been checked against measurements.", "atoms_in_the_cell": {"Ge": 26, "Se": 55}, "shows_crystalline_order": false, "formation_energy_ev_per_atom": -0.15, "r2scan_gap_ev": 0.87, "r2scan_gap_without_tail_states_ev": 1.7, "hse06_gap_ev": 1.371, "hse06_gap_without_tail_states_ev": 2.249, "relaxation": {"converged": true, "steps": 36, "energy_change_ev": -2.032, "largest_force_left_ev_per_angstrom": 0.029}, "structure_from_the_learned_potential": {"cubic_cell_side_angstrom": 13.86, "positions_angstrom": {"Ge": [[9.858, 2.063, 2.125], [10.046, 9.448, 12.763], [10.351, 4.462, 4.002], [0.326, 5.153, 13.765], [4.929, 1.573, 0.677], [7.54, 1.266, 4.855], [7.551, 9.013, 9.858], [2.509, 1.95, 12.296], [13.009, 7.686, 11.421], [8.187, 10.132, 1.997], [11.988, 7.796, 4.401], [1.199, 7.027, 6.194], [11.153, 13.404, 9.281], [4.181, 6.809, 4.198], [11.207, 10.827, 4.287], [8.076, 13.681, 7.84], [8.548, 6.784, 6.916], [5.211, 8.526, 7.175], [0.896, 12.361, 10.089], [6.496, 3.288, 7.798], [5.388, 6.512, 8.819], [11.349, 4.938, 12.849], [3.779, 5.006, 1.226], [0.425, 1.425, 9.41], [6.948, 13.442, 1.965], [3.816, 2.485, 9.282]], "Se": [[11.737, 9.26, 6.206], [1.208, 6.622, 12.119], [13.61, 6.085, 4.552], [8.845, 10.016, 4.256], [10.603, 5.551, 7.59], [7.417, 8.011, 1.216], [12.542, 11.512, 9.745], [4.986, 3.725, 13.47], [12.29, 9.314, 2.629], [6.844, 5.023, 6.228], [5.473, 1.134, 3.071], [4.607, 2.0, 7.107], [8.339, 3.704, 2.936], [9.681, 9.885, 10.429], [2.871, 0.519, 0.409], [3.119, 9.671, 7.652], [13.536, 8.563, 9.239], [6.922, 10.073, 7.84], [8.971, 7.416, 13.417], [5.188, 4.949, 3.124], [1.864, 9.266, 5.704], [7.469, 12.939, 10.019], [1.444, 13.593, 8.116], [1.64, 3.465, 9.294], [12.446, 9.406, 12.944], [4.082, 0.745, 10.808], [4.375, 7.554, 10.808], [2.409, 10.89, 10.782], [9.213, 3.956, 13.119], [1.594, 4.216, 1.698], [3.184, 5.738, 6.085], [6.692, 13.107, 6.054], [11.895, 3.084, 2.815], [6.687, 0.282, 13.571], [7.808, 6.661, 9.492], [13.116, 3.364, 12.611], [11.182, 6.254, 10.9], [5.58, 4.046, 9.935], [9.48, 11.269, 0.357], [9.493, 13.624, 11.027], [2.722, 7.988, 2.689], [6.092, 11.273, 2.226], [10.74, 3.696, 6.202], [9.115, 13.788, 3.105], [0.377, 0.392, 11.611], [9.898, 6.762, 3.828], [10.132, 12.646, 7.288], [12.239, 6.196, 0.804], [0.543, 6.528, 8.428], [5.798, 8.414, 4.846], [9.956, 1.771, 13.652], [12.02, 1.756, 8.838], [8.528, 2.142, 8.188], [5.817, 9.277, 11.468], [3.706, 7.318, 0.653]]}}, "structure_relaxed_by_dft": {"cubic_cell_side_angstrom": 13.86, "positions_angstrom": {"Ge": [[10.256, 1.83, 1.695], [9.789, 9.465, 12.464], [10.763, 4.08, 3.779], [0.203, 5.36, 13.673], [5.174, 1.852, 0.751], [8.014, 2.115, 4.696], [7.753, 9.073, 9.391], [2.58, 2.262, 12.479], [12.88, 7.975, 11.58], [7.894, 10.069, 1.603], [11.934, 7.703, 4.821], [1.133, 7.115, 6.787], [11.146, 13.403, 9.543], [3.685, 6.531, 4.445], [10.442, 10.525, 4.797], [8.196, 13.855, 7.822], [8.853, 6.645, 6.329], [5.257, 8.574, 7.079], [1.099, 12.457, 10.583], [6.377, 2.949, 7.623], [5.565, 6.643, 8.773], [11.329, 4.873, 12.523], [3.702, 5.115, 1.29], [0.334, 1.463, 9.67], [7.218, 13.656, 1.909], [3.613, 2.373, 9.165]], "Se": [[10.704, 8.624, 6.626], [1.084, 7.26, 12.586], [13.618, 6.094, 5.142], [8.805, 9.07, 3.525], [10.546, 5.107, 7.315], [6.788, 8.321, 0.409], [12.599, 11.798, 10.505], [5.239, 4.06, 13.66], [12.574, 9.631, 3.741], [6.85, 4.209, 5.748], [5.777, 1.351, 3.063], [4.591, 1.426, 7.251], [8.907, 3.698, 2.219], [9.837, 9.904, 10.11], [3.127, 0.819, 0.562], [3.288, 9.638, 7.958], [13.514, 8.894, 9.484], [7.256, 9.911, 7.216], [8.656, 7.469, 13.096], [4.637, 4.633, 3.392], [1.707, 9.357, 6.241], [7.431, 12.608, 9.71], [1.387, 13.605, 8.461], [1.513, 3.47, 9.223], [12.047, 9.489, 13.151], [4.275, 1.161, 11.002], [4.878, 7.409, 10.934], [2.466, 10.963, 11.422], [9.461, 3.409, 12.434], [1.513, 4.201, 1.383], [3.003, 5.672, 6.54], [7.027, 13.782, 5.835], [12.232, 2.415, 2.862], [6.972, 0.674, 13.582], [7.99, 6.695, 9.084], [13.349, 3.775, 12.062], [11.051, 6.56, 10.905], [5.372, 4.265, 9.437], [9.061, 11.289, 13.792], [9.166, 13.54, 10.983], [2.084, 7.524, 2.948], [6.226, 11.585, 2.399], [10.52, 3.176, 5.985], [9.456, 13.685, 2.733], [0.614, 0.627, 11.912], [10.265, 6.435, 3.622], [10.357, 12.96, 7.362], [11.933, 5.843, 0.738], [0.639, 6.744, 9.039], [5.468, 8.056, 4.792], [10.637, 1.568, 13.215], [11.892, 1.834, 9.429], [8.25, 2.173, 8.802], [5.644, 9.566, 10.49], [3.615, 7.501, 1.167]]}}, "run_times": ["a learned potential's quench at 0.5 K/ps in LAMMPS, 4 melts to a run, 4 runs (400 atoms): 5,728 to 5,819 s each on 4 vCPUs (AMD EPYC).", "a learned potential's quench of 6 small cells in LAMMPS (81 atoms): 313 s on 4 vCPUs (AMD EPYC).", "r²SCAN-D3 relaxation, 6 runs (79 to 81 atoms): 140 to 628 s each on 16 vCPUs (AMD EPYC).", "r²SCAN-D3 single point, 6 runs (79 to 81 atoms): 11 to 25 s each on 16 vCPUs (AMD EPYC, Intel Xeon).", "HSE06 single point, 6 runs (79 to 81 atoms): 33 to 54 s each on 16 vCPUs (AMD EPYC, Intel Xeon)."]}